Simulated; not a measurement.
{"formula": "EuCrH5", "space_group": "Pnma", "property": "Bader charges", "method": {"name": "r²SCAN, with Bader's analysis of the density", "program": "our DFT code", "known_error": "In our tests on over 100 crystals, our DFT code's and VASP's mean charges of an element differed by 0.01 e in the median, and by about 0.3 e at most, in perchlorates, where our DFT code's match a calculation with all the electrons."}, "notes": ["Sites are numbered by element in the order of the structure's list, and are given only where an element's atoms differ by 0.05 e or more.", "A Bader charge is not an oxidation state: in a salt it's usually smaller, and in an alloy it also counts how the atoms share the space.", "Our own script averages the atoms' charges, and gives any maximum of the density on a bond between two like atoms of a non-metal or metalloid to those atoms.", "Electrons between the atoms, as in an electride, count as an atom's unless the density has a maximum there.", "The remaining notes are on the crystal's structure and ground state.", "r²SCAN can make the volume of a compound of divalent Eu 5% too small.", "r²SCAN can give a metal moments that are too large, or that the real one lacks, and can choose the wrong order."], "caution": "The crystal's structure or ground state is in some doubt; see the notes after the results.", "structure": {"cell": {"a": 4.509, "b": 4.806, "c": 11.991}, "sites": [["Eu", "4c", 0.2317, 0.25, 0.1], ["Cr", "4c", 0.2212, 0.25, 0.827], ["H", "4c", 0.4213, 0.25, 0.5901], ["H", "8d", -0.0048, 0.5252, 0.2532], ["H", "8d", 0.1894, 0.5007, 0.423]], "relaxed_in": "r²SCAN", "starting_structure": "a guess, made by putting other elements into another crystal's structure, and relaxing or resizing it with learned potentials"}, "values": {"mean_charges_e": {"Eu": 1.56, "Cr": 1.18, "H": -0.55}, "charges_of_unlike_sites_e": {"H1": -0.51, "H2": -0.55, "H3": -0.56}, "mean_basin_volumes_Å3": {"Eu": 18.3, "Cr": 10.2, "H": 7.3}}, "ground_state": {"method": "r²SCAN", "program": "our DFT code", "energy_above_hull_meV_per_atom": 0, "magnetic_order": "ferrimagnetic", "kind_of_order_is_decided_in_this_method": false}, "notes_on_the_results": {"notes": ["The remaining notes are on the crystal's structure and ground state.", "The magnetic order is undecided, since the lowest states are too close to rank with confidence.", "r²SCAN puts europium's filled 4f states too high, which often closes a gap, and then makes its magnetic order unreliable. In that functional the crystal's electrons nearly fill whole bands, so the real one may well be a semiconductor."]}, "run_times": {"this_property": ["Our DFT code, r²SCAN single point with Bader charges (28 atoms, 384 k-points, spin-polarised): 82 s on 16 vCPUs (Intel Xeon)."]}}